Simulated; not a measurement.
{"property": "nucleation of a metal on a surface: a small cluster, flat against heaped", "metal": "Cu", "atoms": 3, "substrate": "Ru(0001), with a full layer of H in fcc hollows", "series": ["Cu clusters on Ru(0001), with a full layer of H in fcc hollows, by the number of atoms", "Clusters of 3 atoms on Ru(0001), with a full layer of H in fcc hollows, by the metal", "Clusters of 3 Cu atoms, by the substrate"], "slab": "The slab was cut from the bulk crystal, with 4 atomic layers. The lowest 2 are held at the bulk's places. Its cell has 80 atoms.", "method": "Plane-wave PAW DFT, with a dipole correction, a 3×3 k-mesh and 0.15 eV of Gaussian smearing, from which the energies are extrapolated to none. r²SCAN+rVV10 (cutoff 510 eV) chose the structures. RPBE (510 eV) and PBEsol (510 eV) relaxed those again wherever they give a value, with no wider search. All are on r²SCAN+rVV10's lattice. In the DFT code each final energy had a search for lower electronic states with collinear spins, which doesn't try every magnetic order. There is no spin–orbit, zero-point or thermal term, and no vibrations were calculated. The free atom is in each method's lowest state, which needn't be the real atom's.", "search": "The learned potentials PET-MAD-S v1.6.0 and PET-OMat-S v1.0.0 (with D3) and a third one relaxed 370 random, grown and altered starts, and any that split or came within 4.3 Å of its periodic image was dropped. r²SCAN+rVV10 at 450 eV on a 2×2 k-mesh shifted off Γ began to relax 11 of their low structures, and went on with 3, of which 3 had the full settings. A potential also chose some of the relaxations' steps, but every structure here ends on DFT's own forces (at most 0.06 eV/Å, or 0.08 in the other relaxed methods).", "definitions": "A cluster is heaped if an atom sits on top of others, or stands over 1.2 Å above one and clearly further from the slab, so an upright one counts. Any other is called flat, and can be tilted, puckered or even three-dimensional. Either may be a saddle. One under which a bond of the slab has parted counts apart, as reacted. Reactions, alloying and defects weren't searched for. But for their difference, the energies are of the lower of flat and heaped, and a positive binding is a gain.", "known_errors": "This method missed our own marks against measurements. In r²SCAN+rVV10, dimers' binding on metals had a median error of 47% (0.09 eV; always guessing the measured median gives 34%), too strong in 6 of 14, with the right sign in 10 of 11 changes over 0.1 eV. Lone atoms' binding, nearly all on metals, had a median error of 26% (0.53 eV; always guessing the measured median gives 15%), too strong in 21 of 26, with the right sign in 48 of 62 changes over 0.1 eV. Whether the flat cluster of six is the lower gave the observed wetting in 50 of 59 pairs, and wrongly said 'wets' in 9 and 'does not wet' in 0, while guessing that metals alone are wetted gets 50. No nitride, silica or passivated face was among these. A search of twice the effort from another seed, on 25 random pairs of this sort, ended over 0.1 eV lower for 8 of 129 structures and as much higher for 1 (by at most 1.2 eV, or 11% of that one's binding against free atoms). It found 6 forms that the first hadn't, and missed 3. With a denser mesh (and a metal one layer thicker) or a wider sheet, the binding per atom of 12 clusters of four against free atoms moved by at most 0.09 eV (2%). Heaped less flat moved by at most 0.11 eV (10% of its mean size), but for one case whose new search missed the lowest heap, by 2.0 eV.", "doubts": ["Some of these results are doubtful; see the notes after them."], "energies_eV": {"heaped less flat, for the whole cluster (positive if flat is lower)": {"r²SCAN+rVV10": 0.93, "RPBE": 0.37, "PBEsol": 0.94}, "binding per atom, against lone adatoms": {"r²SCAN+rVV10": 0.44, "RPBE": 0.37, "PBEsol": 0.44}, "binding of the last atom, against a lone adatom": {"r²SCAN+rVV10": 0.95, "RPBE": 0.83, "PBEsol": 0.94}, "energy per atom over the bulk metal": {"r²SCAN+rVV10": 0.89, "RPBE": 0.78, "PBEsol": 0.82}, "binding per atom, against free atoms": {"r²SCAN+rVV10": 3.25, "RPBE": 2.26, "PBEsol": 3.25}}, "agreement_on_the_sign": {"heaped less flat, for the whole cluster (positive if flat is lower)": "all 3 methods agree", "binding per atom, against lone adatoms": "all 3 methods agree"}, "structures_in_r²SCAN+rVV10": {"surface_cell_ang": [[10.79, 0.0], [-5.39, 9.34]], "flat": {"shape": "planar", "raised_atoms": 0, "distances_between_neighbours_ang": [2.4, 2.4, 2.4], "each_atom's_nearest_in_the_slab_ang": ["H 1.86, H 1.97, H 1.97, Ru 2.58, Ru 2.62, Ru 2.62", "H 1.86, H 1.97, H 1.97, Ru 2.58, Ru 2.62, Ru 2.62", "H 1.86, H 1.97, H 1.97, Ru 2.58, Ru 2.62, Ru 2.62"], "heights_over_the_clean_slab's_highest_atom_but_H_ang": [2.05, 2.05, 2.05], "largest_move_of_a_slab_atom_but_H_ang": 0.13, "bader_charge_e": 0.64, "atoms'_Hirshfeld_moments_muB": [0.0, 0.0, 0.0], "moment_of_the_cell_muB": 0.0, "work_function_eV": 4.46, "binding_within_the_cluster_lifted_off_and_frozen_eV": 3.83, "binding_of_that_frozen_cluster_to_the_slab_eV": 5.91, "distance_to_its_periodic_image_ang": 8.4, "atoms_from_its_middle_ang": ["Cu 0.00 -1.39 0.00", "Cu 1.20 0.69 0.00", "Cu -1.20 0.69 0.00"], "nearest_slab_atoms_ang": ["H 2.62 1.51 -0.87", "H 0.00 -3.03 -0.87", "H -2.62 1.51 -0.87", "H 0.00 2.05 -0.77", "H 1.78 -1.03 -0.77", "H -1.78 -1.03 -0.77", "Ru 0.00 0.00 -2.18", "Ru -1.35 2.35 -2.02", "Ru -2.71 -0.01 -2.02", "Ru 1.35 2.35 -2.02", "Ru -1.36 -2.34 -2.02", "Ru 1.36 -2.34 -2.02", "Ru 2.71 -0.01 -2.02", "H -1.38 3.89 -1.02", "H 1.38 3.89 -1.02", "H -2.68 -3.14 -1.02", "H -4.06 -0.75 -1.02", "H 4.06 -0.75 -1.02", "H 2.68 -3.14 -1.02"]}, "heaped": {"shape": "planar", "raised_atoms": 1, "distances_between_neighbours_ang": [2.31, 2.31, 2.45], "each_atom's_nearest_in_the_slab_ang": ["H 1.88, H 1.88, H 1.95, Ru 2.62, Ru 2.64, Ru 2.66", "H 1.88, H 1.88, H 1.95, Ru 2.62, Ru 2.64, Ru 2.66", "H 3.20"], "heights_over_the_clean_slab's_highest_atom_but_H_ang": [2.12, 2.12, 4.06], "largest_move_of_a_slab_atom_but_H_ang": 0.07, "bader_charge_e": 0.44, "atoms'_Hirshfeld_moments_muB": [0.0, 0.0, 0.0], "moment_of_the_cell_muB": 0.0, "work_function_eV": 4.45, "binding_within_the_cluster_lifted_off_and_frozen_eV": 3.95, "binding_of_that_frozen_cluster_to_the_slab_eV": 4.87, "distance_to_its_periodic_image_ang": 8.3, "atoms_from_its_middle_ang": ["Cu -0.54 -1.10 -0.65", "Cu 0.68 1.02 -0.65", "Cu -0.13 0.08 1.29"], "nearest_slab_atoms_ang": ["H -0.59 -2.72 -1.60", "H -0.59 1.97 -1.66", "H 2.05 1.87 -1.60", "H -2.00 -0.48 -1.67", "H 1.12 -0.65 -1.56", "Ru -0.61 0.35 -2.83", "Ru 0.77 -2.00 -2.75", "Ru 2.11 0.34 -2.75", "Ru 0.76 2.67 -2.73", "Ru -1.93 -2.00 -2.73", "H 2.10 -2.79 -1.74", "H 3.46 -0.42 -1.74", "H -3.27 -2.77 -1.72", "H 0.76 4.21 -1.72"]}}, "lone_adatom": {"binding_against_the_free_atom_eV": {"r²SCAN+rVV10": 2.81, "RPBE": 1.89, "PBEsol": 2.82}, "in_r²SCAN+rVV10": {"each_atom's_nearest_in_the_slab_ang": ["H 1.83, H 1.84, H 1.84, Ru 2.55, Ru 2.55, Ru 2.55"], "heights_over_the_clean_slab's_highest_atom_but_H_ang": [1.99], "largest_move_of_a_slab_atom_but_H_ang": 0.03, "bader_charge_e": 0.36, "atoms'_Hirshfeld_moments_muB": [0.0], "moment_of_the_cell_muB": 0.0, "work_function_eV": 4.5}}, "free_atom's_unpaired_electrons": {"r²SCAN+rVV10": 1.0, "RPBE": 1.0, "PBEsol": 1.0}, "bulk_metal_cohesive_energy_eV": {"r²SCAN+rVV10": 4.14, "RPBE": 3.04, "PBEsol": 4.08}, "clean_slab_in_r²SCAN+rVV10": {"work_function_eV": 5.06}, "other_runs": "Those of the lone adatom, the clean slab and the other references are in this pair's record of two atoms, and each smaller cluster's in its own.", "notes_on_the_results": {"doubts": ["With 2 Cu a reacted structure lies lower in r²SCAN+rVV10, so the intact ones that the energies use are only metastable."]}, "run_times": ["relaxations with a learned potential, and not DFT, 3 runs (83 atoms): 1 to 10 s each on one shared H100.", "search for a cluster's structures on the learned potential PET-MAD-S v1.6.0 (83 atoms): 780 s on 8 vCPUs (AMD EPYC).", "search for a cluster's structures on the learned potential PET-OMat-S v1.0.0 (83 atoms): 241 s on 8 vCPUs (AMD EPYC).", "r²SCAN+rVV10 points of a first look at a cluster, in the DFT code, 4 runs (83 atoms): 85 to 119 s each on 8 vCPUs (AMD EPYC).", "r²SCAN+rVV10 points of a first look at a cluster (first steps chosen on PET-MAD-S v1.6.0, corrected to them), in the DFT code, 4 runs (83 atoms): 78 to 159 s each on 8 vCPUs (AMD EPYC, Intel Xeon).", "r²SCAN+rVV10 points of a first look at a cluster (first steps chosen on PET-OMat-S v1.0.0, corrected to them), in the DFT code, 3 runs (83 atoms): 101 to 184 s each on 8 vCPUs (AMD EPYC, Intel Xeon).", "r²SCAN+rVV10 points that relax a cluster, with the search for lower states (first steps chosen on PET-MAD-S v1.6.0, corrected to them), in the DFT code, 2 runs (83 atoms): 798 to 1,338 s each on 16 vCPUs (AMD EPYC).", "r²SCAN+rVV10 points that relax a cluster, with the search for lower states, in the DFT code (83 atoms): 1,336 s on 16 vCPUs (AMD EPYC).", "RPBE points that relax a cluster, with the search for lower states (first steps chosen on PET-MAD-S v1.6.0, corrected to them), in the DFT code (83 atoms): 325 s on 16 vCPUs (AMD EPYC).", "PBEsol points that relax a cluster, with the search for lower states (first steps chosen on PET-MAD-S v1.6.0, corrected to them), in the DFT code (83 atoms): 284 s on 16 vCPUs (AMD EPYC).", "r²SCAN+rVV10 single points of a cluster lifted off its slab, with the search for lower states, in the DFT code, 2 runs (3 atoms): 81 to 216 s each on 8 vCPUs (AMD EPYC, Intel Xeon).", "RPBE points that relax a cluster, with the search for lower states, in the DFT code (83 atoms): 326 s on 16 vCPUs (AMD EPYC).", "PBEsol points that relax a cluster, with the search for lower states, in the DFT code (83 atoms): 299 s on 16 vCPUs (AMD EPYC)."]}